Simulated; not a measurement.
{"series": "Adsorption of the compounds MH4 on GaN(0001), with OH on three in four of the top Ga atoms and H₂O on the rest", "what_changes": "the central atom M", "about": "These values are gathered from the members' own records, and the series may have further members that aren't given here. A pair of members is compared in the methods that have both. The methods disagree on it if two put it in opposite orders, each by more than any stated margin, and it's otherwise too close to tell if one is within that margin. Signs are counted likewise. A percentage is null where the mean size is within the margin. Agreement between methods doesn't show that they're right.", "quantities": [{"quantity": "adsorption energy, in eV", "methods_and_checks": ["Plane-wave PAW DFT, with one adsorbate in a periodic slab's cell. A learned potential proposed the poses, r²SCAN+rVV10 relaxed the best, and the other functionals took its lowest structure, which they relaxed again on metals and left as it was elsewhere, so another form may be lower in them. Each value is for the lowest structure found in which the adsorbate stays whole, counted from the clean slab and the free adsorbate, and is negative for binding. A member that reacted in every start, or in effect in its lowest structure, is missing. Reactions weren't searched for and no barrier was calculated, so a member with no remark on a lower product may be only metastable too. Members can also differ in their cell, as each one's coverage shows, and unlike surfaces in their slab's thickness and in how fully they're ended."], "members": [{"member": "CH4", "note": "1.0 per nm²; no bond to the surface; counted from a metastable form of the clean slab; its class is unchecked against measurements", "r²SCAN+rVV10": -0.15, "rev-vdW-DF2": -0.13, "RPBE-D3": -0.15, "HSE06-D3": -0.16, "ωB97M-V": -0.15}, {"member": "SiH4", "note": "1.0 per nm²; no bond to the surface; counted from a metastable form of the clean slab; the search also met a lower product of a reaction, at -0.76 eV in r²SCAN+rVV10; its class is unchecked against measurements", "r²SCAN+rVV10": -0.21, "rev-vdW-DF2": -0.18, "RPBE-D3": -0.19, "HSE06-D3": -0.24, "ωB97M-V": -0.23}, {"member": "GeH4", "note": "1.0 per nm²; no bond to the surface; counted from a metastable form of the clean slab; its class is unchecked against measurements", "r²SCAN+rVV10": -0.22, "rev-vdW-DF2": -0.18, "RPBE-D3": -0.2, "HSE06-D3": -0.25, "ωB97M-V": -0.23}], "agreement": {"margin": 0.05, "all methods": {"on_each_member's_sign": {"agree": 3, "disagree": 0}, "on_each_pair's_order": {"agree": 0, "disagree": 0, "too_close_to_tell": 3}}, "rev-vdW-DF2 against r²SCAN+rVV10": {"on_each_member's_sign": {"agree": 3, "disagree": 0}, "on_each_pair's_order": {"agree": 0, "disagree": 0, "too_close_to_tell": 3}, "mean_difference": 0.03, "mean_absolute_difference_as_percent_of_the_mean_size": 15.5, "mean_absolute_difference_in_changes_between_members_as_percent_of_their_mean_size": null}, "RPBE-D3 against r²SCAN+rVV10": {"on_each_member's_sign": {"agree": 3, "disagree": 0}, "on_each_pair's_order": {"agree": 0, "disagree": 0, "too_close_to_tell": 3}, "mean_difference": 0.0133, "mean_absolute_difference_as_percent_of_the_mean_size": 6.9, "mean_absolute_difference_in_changes_between_members_as_percent_of_their_mean_size": null}, "HSE06-D3 against r²SCAN+rVV10": {"on_each_member's_sign": {"agree": 3, "disagree": 0}, "on_each_pair's_order": {"agree": 2, "disagree": 0, "too_close_to_tell": 1}, "mean_difference": -0.0233, "mean_absolute_difference_as_percent_of_the_mean_size": 12.1, "mean_absolute_difference_in_changes_between_members_as_percent_of_their_mean_size": null}, "ωB97M-V against r²SCAN+rVV10": {"on_each_member's_sign": {"agree": 3, "disagree": 0}, "on_each_pair's_order": {"agree": 2, "disagree": 0, "too_close_to_tell": 1}, "mean_difference": -0.01, "mean_absolute_difference_as_percent_of_the_mean_size": 5.2, "mean_absolute_difference_in_changes_between_members_as_percent_of_their_mean_size": null}}}]}